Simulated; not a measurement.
{"series": "Adsorption of the compounds MMe3 on InP(100)-(2×2), ending in P dimers with one H each", "what_changes": "the central atom M", "about": "These values are gathered from the members' own records, and the series may have further members that aren't given here. A pair of members is compared in the methods that have both. The methods disagree on it if two put it in opposite orders, each by more than any stated margin, and it's otherwise too close to tell if one is within that margin. Signs are counted likewise. A percentage is null where the mean size is within the margin. Agreement between methods doesn't show that they're right.", "quantities": [{"quantity": "adsorption energy, in eV", "methods_and_checks": ["Plane-wave PAW DFT, with one adsorbate in a periodic slab's cell. A learned potential proposed the poses, r²SCAN+rVV10 relaxed the best, and the other functionals took its lowest structure, which they relaxed again on metals and left as it was elsewhere, so another form may be lower in them. Each value is for the lowest structure found in which the adsorbate stays whole, counted from the clean slab and the free adsorbate, and is negative for binding. A member that reacted in every start, or in effect in its lowest structure, is missing. Reactions weren't searched for and no barrier was calculated, so a member with no remark on a lower product may be only metastable too. Members can also differ in their cell, as each one's coverage shows, and unlike surfaces in their slab's thickness and in how fully they're ended."], "members": [{"member": "AlMe3", "note": "0.7 per nm²; Al bonded to the surface's P at 2.51 Å; counted from the monomer, though its vapour can be largely dimers; the search also met a lower product of a reaction, at -2.12 eV in r²SCAN+rVV10; its class is unchecked against measurements", "r²SCAN+rVV10": -1.11, "rev-vdW-DF2": -0.97, "RPBE-D3": -1.01, "HSE06-D3": -1.28, "ωB97M-V": -1.13}, {"member": "GaMe3", "note": "0.7 per nm²; Ga bonded to the surface's P at 2.53 Å; the search also met a lower product of a reaction, at -2.04 eV in r²SCAN+rVV10; its class is unchecked against measurements", "r²SCAN+rVV10": -0.96, "rev-vdW-DF2": -0.82, "RPBE-D3": -0.83, "HSE06-D3": -1.1, "ωB97M-V": -0.96}, {"member": "InMe3", "note": "0.7 per nm²; In bonded to the surface's P at 2.74 Å; the search also met a lower product of a reaction, at -2.26 eV in r²SCAN+rVV10; its class is unchecked against measurements", "r²SCAN+rVV10": -1.01, "rev-vdW-DF2": -0.85, "RPBE-D3": -0.84, "HSE06-D3": -1.16, "ωB97M-V": -1.03}], "agreement": {"margin": 0.05, "all methods": {"on_each_member's_sign": {"agree": 3, "disagree": 0}, "on_each_pair's_order": {"agree": 2, "disagree": 0, "too_close_to_tell": 1}}, "rev-vdW-DF2 against r²SCAN+rVV10": {"on_each_member's_sign": {"agree": 3, "disagree": 0}, "on_each_pair's_order": {"agree": 2, "disagree": 0, "too_close_to_tell": 1}, "mean_difference": 0.147, "mean_absolute_difference_as_percent_of_the_mean_size": 14.3, "mean_absolute_difference_in_changes_between_members_as_percent_of_their_mean_size": 13.3}, "RPBE-D3 against r²SCAN+rVV10": {"on_each_member's_sign": {"agree": 3, "disagree": 0}, "on_each_pair's_order": {"agree": 2, "disagree": 0, "too_close_to_tell": 1}, "mean_difference": 0.133, "mean_absolute_difference_as_percent_of_the_mean_size": 13.0, "mean_absolute_difference_in_changes_between_members_as_percent_of_their_mean_size": 46.7}, "HSE06-D3 against r²SCAN+rVV10": {"on_each_member's_sign": {"agree": 3, "disagree": 0}, "on_each_pair's_order": {"agree": 2, "disagree": 0, "too_close_to_tell": 1}, "mean_difference": -0.153, "mean_absolute_difference_as_percent_of_the_mean_size": 14.9, "mean_absolute_difference_in_changes_between_members_as_percent_of_their_mean_size": 20.0}, "ωB97M-V against r²SCAN+rVV10": {"on_each_member's_sign": {"agree": 3, "disagree": 0}, "on_each_pair's_order": {"agree": 2, "disagree": 0, "too_close_to_tell": 1}, "mean_difference": -0.0133, "mean_absolute_difference_as_percent_of_the_mean_size": 1.3, "mean_absolute_difference_in_changes_between_members_as_percent_of_their_mean_size": 13.3}}}]}